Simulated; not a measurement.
{"property": "how strain changes a point defect's energies", "host": "monoclinic ZrO2", "formula": "ZrO2", "defect": "Ta on a site of Zr paired with Y on a site of Zr", "symbol": "Ta_Zr–Y_Zr", "method": "Plane-wave PAW DFT, in a supercell of 144 sites with one k-point away from Γ, Gaussian smearing of 0.01 eV and no symmetry, at 0 K and without vibrations, dispersion or spin–orbit coupling. Each charge starts from its own lowest site, structure and spin, which a search of many sites, rebonded shapes and random moves had found in r²SCAN and HSE06, without strain and with an older build. HSE06 relaxed the atoms to 0.005 eV/Å without strain, and to 0.01 at each strain of the series. DD-r²SCAN, r²SCAN and HSEsol each moved the atoms again, without strain. Each method has its own lattice and elastic constants, and its cutoff's middle is 510 eV in HSE06, 570 eV in DD-r²SCAN, 570 eV in r²SCAN and 570 eV in HSEsol. DD-r²SCAN is a dielectric-dependent global hybrid on r²SCAN, whose 20.6% of exact exchange is the inverse of r²SCAN's optical permittivity. Each relaxed cell was searched for lower electronic states, with an open shell's net spin held. A strained one starts from the unstrained structure and magnetic order, so another form may come lower under strain. Dipoles come from the stress less the perfect supercell's, averaged over the defect's own symmetry. Charged formation energies have Kumagai and Oba's correction, with r²SCAN's static permittivity and its slope in the strain. Their dipoles take the band edge's own slope, in place of the program's estimated offset.", "known_error": "Against measurements, and as a share of their mean size, HSE06 missed the volumes of 12 dopants in Si, Ge, GaAs and diamond by 20% on average, the pressure shifts of 16 levels in Si, Ge, GaAs and InP by 19%, and the traceless dipoles of 6 defects in Si and diamond by 26%, with every clear sign right. Most of those levels' shifts are largely the band's own. No other host was checked, and so no oxide or nitride.", "definitions": "Strain and stress are positive in tension. The conventional cell's a lies along x and its b in the plane of x and y, and tensors are listed as xx, yy, zz, yz, xz and xy. The elastic dipole is minus the formation energy's slope in the strain, with the atoms' chemical potentials fixed. The relaxation volume is that energy's slope in the pressure, where 1 Å³ is 6.24 meV/GPa. It's the crystal's change of volume at a fixed number of sites. An atom's listed neighbours are only its nearest, and may leave out bonds that are over about a tenth longer. A charged defect's values depend on where its electrons go, and have the Fermi level tied to the valence band's top unless they name the conduction band. Where a strain splits either edge, dipoles and slopes take its mean, while the series takes the highest valence state and the lowest conduction one. Under biaxial strain the crystal is a film on the named plane with a free face, and under uniaxial stress a bar along the named direction with free sides, both by linear elasticity. The values hold only for the printed form and its copies under the host's symmetry. Any form on an unlike site or along an unlike bond wasn't strained, though it can lie close in energy and have slopes of the other sign.", "notes": ["All the methods share a supercell and k-point that needn't have the host's symmetry. Where an unpaired electron has nearly equal orbitals to choose from, that can pick one or turn the dipole.", "r²SCAN has no value for the charge +1, since a carrier spread over the supercell."], "host_crystal": {"space_group": "P2_1/c", "a_b_c_Å": {"HSE06": [5.15, 5.197, 5.323], "DD-r²SCAN": [5.135, 5.199, 5.305], "r²SCAN": [5.153, 5.225, 5.33], "HSEsol": [5.11, 5.179, 5.268]}, "β_in_HSE06_degrees": 99.6, "volume_per_atom_Å3": {"HSE06": 11.71, "DD-r²SCAN": 11.65, "r²SCAN": 11.8, "HSEsol": 11.46}, "bulk_modulus_GPa": {"HSE06": 203, "DD-r²SCAN": 185, "r²SCAN": 176, "HSEsol": 183}, "elastic_constants_in_HSE06_GPa": {"C11": 344, "C12": 177, "C13": 107, "C15": 45, "C22": 393, "C23": 170, "C25": -6, "C33": 293, "C35": 1, "C44": 87, "C46": -10, "C55": 92, "C66": 130}, "band_gap_eV": {"HSE06": 5.3, "DD-r²SCAN": 6.02, "r²SCAN": 4.15, "HSEsol": 5.23}, "gap_under_pressure_meV_per_GPa": {"HSE06": -3.6, "DD-r²SCAN": 1.9, "r²SCAN": 0.8, "HSEsol": 6.7}, "dipole_to_add_per_unit_charge_for_the_conduction_band_in_HSE06_eV": [0.1, 3.7, -3.5, 0.0, -2.1, 0.0]}, "states": [{"charge": 1, "net_spin_μB": 1, "structure_in_HSE06": {"point_group_within_0.04_Å": "1", "in_words": "One Ta has 7 O at 1.91 to 2.21 Å, and lies on a site of Zr, which in the perfect crystal has 7 neighbours at a mean 2.15 Å. One Y has 7 O at 2.17 to 2.36 Å, and lies on a site of Zr, which in the perfect crystal has 7 neighbours at a mean 2.15 Å. The largest moments, in μB, are 0.76 on O.", "nearest_atoms_Å": ["Ta 1.45 -1.35 -0.20", "Y -1.45 1.35 0.20", "O -0.13 -0.32 -0.45", "O 0.31 -2.77 0.49", "O 0.75 -1.97 -2.03", "O 2.08 0.11 1.17", "O 2.98 -2.40 -1.12", "O 0.38 2.44 0.62", "O 2.55 -2.33 1.42", "O 2.52 0.18 -1.38", "O -2.19 2.85 -1.25", "O -2.62 2.87 1.48", "O -2.57 0.19 -1.45", "O -3.03 0.11 1.31", "O -0.60 0.55 2.25"]}, "Bader_charges_and_volumes_in_HSE06": "Ta +3.10 e and 9.0 Å³; Y +2.27 e and 11.6 Å³; the perfect host's O -1.36 e and 12.7 Å³; the perfect host's Zr +2.73 e and 9.8 Å³", "elastic_dipole_eV": {"HSE06": [3.5, 4.3, 4.4, -0.5, 0.6, 0.6], "DD-r²SCAN": [2.4, 4.4, 2.6, -0.4, 0.8, 0.9], "HSEsol": [1.6, 3.7, 1.2, 0.0, 0.9, 0.6]}, "relaxation_volume_Å3": {"HSE06": 3.1, "DD-r²SCAN": 2.0, "HSEsol": 1.0}, "relaxation_volume_with_the_Fermi_level_at_the_conduction_band_Å3": {"HSE06": 2.5, "DD-r²SCAN": 2.3, "HSEsol": 2.1}, "slopes_of_the_formation_energy": {"meV_per_%_of_biaxial_strain": {"(0 0 1)": {"HSE06": -34, "DD-r²SCAN": -39, "HSEsol": -37}}, "meV_per_%_of_strain_under_uniaxial_stress": {"[1 0 0]": {"HSE06": -9, "DD-r²SCAN": 1, "HSEsol": 5}}}}, {"charge": 0, "net_spin_μB": 0, "structure_in_HSE06": {"point_group_within_0.1_Å": "1", "in_words": "One Ta has 7 O at 1.91 to 2.22 Å, and lies on a site of Zr, which in the perfect crystal has 7 neighbours at a mean 2.15 Å. One Y has 7 O at 2.16 to 2.33 Å, and lies on a site of Zr, which in the perfect crystal has 7 neighbours at a mean 2.15 Å.", "nearest_atoms_Å": ["Ta 1.46 -1.33 -0.22", "Y -1.45 1.33 0.22", "O -0.12 -0.30 -0.51", "O 0.32 -2.75 0.48", "O 2.10 0.10 1.13", "O 2.98 -2.39 -1.13", "O 0.76 -1.97 -2.06", "O 0.37 2.45 0.58", "O 2.56 -2.33 1.41", "O 2.53 0.20 -1.41", "O -2.18 2.85 -1.26", "O -0.66 0.60 2.21", "O -3.09 0.13 1.26", "O -2.63 2.91 1.47", "O -2.57 0.20 -1.48"]}, "Bader_charges_and_volumes_in_HSE06": "Ta +3.09 e and 9.0 Å³; Y +2.27 e and 11.5 Å³", "elastic_dipole_eV": {"HSE06": [3.3, 3.0, 3.2, 0.0, 0.5, -2.5], "DD-r²SCAN": [2.9, 2.8, 2.5, 0.1, 0.6, -2.6], "r²SCAN": [2.7, 2.6, 2.3, 0.0, 0.6, -2.4], "HSEsol": [2.9, 2.9, 2.3, 0.2, 0.6, -2.4]}, "relaxation_volume_Å3": {"HSE06": 2.5, "DD-r²SCAN": 2.1, "r²SCAN": 2.1, "HSEsol": 2.0}, "slopes_of_the_formation_energy": {"meV_per_%_of_biaxial_strain": {"(0 0 1)": {"HSE06": -31, "DD-r²SCAN": -30, "r²SCAN": -28, "HSEsol": -33}}, "meV_per_%_of_strain_under_uniaxial_stress": {"[1 0 0]": {"HSE06": -15, "DD-r²SCAN": -13, "r²SCAN": -12, "HSEsol": -12}}}}, {"charge": -1, "net_spin_μB": 1, "structure_in_HSE06": {"point_group_within_0.04_Å": "1", "in_words": "One Ta has 7 O at 2.01 to 2.23 Å, and lies on a site of Zr, which in the perfect crystal has 7 neighbours at a mean 2.15 Å. One Y has 7 O at 2.17 to 2.36 Å, and lies on a site of Zr, which in the perfect crystal has 7 neighbours at a mean 2.15 Å. The largest moments, in μB, are 0.65 on Ta.", "nearest_atoms_Å": ["Ta 1.25 -0.21 1.09", "Y -1.24 0.21 -1.09", "O 0.64 -0.84 -0.71", "O -0.41 0.94 0.91", "O 0.03 -1.65 1.84", "O 1.84 1.28 2.52", "O -0.03 1.83 -1.86", "O 2.88 -1.30 0.13", "O 2.32 -1.22 2.73", "O 2.31 1.35 -0.10", "O -1.98 -1.31 -2.57", "O -2.88 1.40 -0.05", "O -2.42 -1.37 0.15", "O -2.42 1.33 -2.80"]}, "Bader_charges_and_volumes_in_HSE06": "Ta +2.70 e and 10.4 Å³; Y +2.26 e and 11.5 Å³", "elastic_dipole_eV": {"HSE06": [7.7, 4.4, 2.0, -0.3, -0.7, 0.2], "DD-r²SCAN": [8.3, 4.3, 3.3, -0.4, -0.8, 0.2], "r²SCAN": [7.2, 3.4, 2.5, -0.4, -0.9, 0.1], "HSEsol": [8.4, 3.7, 3.8, -0.4, -1.0, 0.3]}, "relaxation_volume_Å3": {"HSE06": 3.7, "DD-r²SCAN": 4.9, "r²SCAN": 4.3, "HSEsol": 5.4}, "relaxation_volume_with_the_Fermi_level_at_the_conduction_band_Å3": {"HSE06": 4.3, "DD-r²SCAN": 4.6, "r²SCAN": 4.2, "HSEsol": 4.3}, "slopes_of_the_formation_energy": {"meV_per_%_of_biaxial_strain": {"(0 0 1)": {"HSE06": -105, "DD-r²SCAN": -97, "r²SCAN": -84, "HSEsol": -88}}, "meV_per_%_of_strain_under_uniaxial_stress": {"[1 0 0]": {"HSE06": -60, "DD-r²SCAN": -68, "r²SCAN": -61, "HSEsol": -73}}}}], "levels": [{"transition": "(+1/0)", "above_the_valence_band_eV": {"HSE06": 0.37, "DD-r²SCAN": 0.77, "HSEsol": 0.31}, "growth_of_its_distance_from_the_valence_band_meV_per_GPa": {"HSE06": -4, "DD-r²SCAN": 1, "HSEsol": 7}, "growth_of_its_distance_from_the_conduction_band_meV_per_GPa": {"HSE06": 0, "DD-r²SCAN": 1, "HSEsol": 0}}, {"transition": "(0/-1)", "notes": ["These charges' lowest forms are different centres, on unlike sites, along unlike axes or with their parts exchanged. So this level and its shifts hold only if the defect can move from one to the other."], "above_the_valence_band_eV": {"HSE06": 4.79, "DD-r²SCAN": 5.16, "r²SCAN": 4.04, "HSEsol": 4.82}, "growth_of_its_distance_from_the_valence_band_meV_per_GPa": {"HSE06": 8, "DD-r²SCAN": 17, "r²SCAN": 14, "HSEsol": 21}, "growth_of_its_distance_from_the_conduction_band_meV_per_GPa": {"HSE06": -12, "DD-r²SCAN": -16, "r²SCAN": -13, "HSEsol": -14}}], "agreement_of_the_methods": "Each of the defect's volumes and slopes has 3 to 4 methods. Of the 14 that aren't close to zero, they differ on the sign of 2 (the uniaxial slope for the charge +1 on [1 0 0] and the shift of (+1/0) from the valence band), and their range is a median 19% of the largest size. They differ on the order of the charges' volumes.", "series_in_HSE06": {"hydrostatic_pressure": {"volume_change_%": [-1.5, 0.0, 1.5], "pressure_GPa": [2.91, 0.0, -3.05], "band_gap_eV": [5.294, 5.296, 5.311], "charge_+1": {"change_in_formation_energy_meV": [42, 0, -69], "the_same_at_the_conduction_band_meV": [40, 0, -54], "mean_distance_from_Ta_to_its_5_nearest_O_Å": [2.015, 2.017, 2.018], "mean_distance_from_Y_to_its_7_nearest_O_Å": [2.258, 2.268, 2.28]}, "charge_0": {"change_in_formation_energy_meV": [42, 0, -49], "mean_distance_from_Ta_to_its_5_nearest_O_Å": [2.011, 2.012, 2.012], "mean_distance_from_Y_to_its_7_nearest_O_Å": [2.252, 2.262, 2.275]}, "charge_-1": {"change_in_formation_energy_meV": [80, 0, -65], "mean_distance_from_Ta_to_its_7_nearest_O_Å": [2.111, 2.119, 2.129], "mean_distance_from_Y_to_its_7_nearest_O_Å": [2.254, 2.265, 2.277]}, "(+1/0)_above_the_valence_band_eV": [0.366, 0.366, 0.387], "(0/-1)_between_different_centres_above_the_valence_band_eV": [4.828, 4.79, 4.773]}, "biaxial_strain_on_(0 0 1)": {"strain_%": [-2.0, -1.0, 0.0, 1.0, 2.0], "stress_GPa": [-8.19, -4.09, 0.0, 3.97, 7.74], "volume_change_per_unit_strain": 1.05, "band_gap_eV": [5.553, 5.396, 5.296, 5.226, 5.17], "rise_of_the_valence_top_beyond_its_mean_slope_meV": [-42, -12, 0, -10, -36], "charge_+1": {"change_in_formation_energy_meV": [22, 22, 0, -44, -103], "the_same_at_the_conduction_band_meV": [279, 122, 0, -114, -230], "mean_distance_from_Ta_to_its_5_nearest_O_Å": [1.998, 2.008, 2.017, 2.024, 2.03], "mean_distance_from_Y_to_its_7_nearest_O_Å": [2.252, 2.259, 2.268, 2.277, 2.286]}, "charge_0": {"change_in_formation_energy_meV": [48, 29, 0, -33, -70], "mean_distance_from_Ta_to_its_5_nearest_O_Å": [1.994, 2.003, 2.012, 2.019, 2.025], "mean_distance_from_Y_to_its_7_nearest_O_Å": [2.246, 2.254, 2.262, 2.272, 2.282]}, "charge_-1": {"change_in_formation_energy_meV": [222, 110, 0, -98, -186], "mean_distance_from_Ta_to_its_7_nearest_O_Å": [2.103, 2.11, 2.119, 2.128, 2.137], "mean_distance_from_Y_to_its_7_nearest_O_Å": [2.251, 2.257, 2.265, 2.274, 2.283]}, "(+1/0)_above_the_valence_band_eV": [0.392, 0.373, 0.366, 0.376, 0.4], "(0/-1)_between_different_centres_above_the_valence_band_eV": [4.964, 4.871, 4.79, 4.725, 4.673]}, "uniaxial_stress_along_[1 0 0]": {"strain_%": [-1.0, 0.0, 1.0], "stress_GPa": [-2.3, 0.0, 2.43], "volume_change_per_unit_strain": 0.47, "band_gap_eV": [5.296, 5.296, 5.285], "charge_+1": {"change_in_formation_energy_meV": [4, 0, -14], "the_same_at_the_conduction_band_meV": [4, 0, -25], "mean_distance_from_Ta_to_its_5_nearest_O_Å": [2.016, 2.017, 2.018], "mean_distance_from_Y_to_its_7_nearest_O_Å": [2.266, 2.268, 2.27]}, "charge_0": {"change_in_formation_energy_meV": [13, 0, -15], "mean_distance_from_Ta_to_its_5_nearest_O_Å": [2.011, 2.012, 2.013], "mean_distance_from_Y_to_its_7_nearest_O_Å": [2.26, 2.262, 2.266]}, "charge_-1": {"change_in_formation_energy_meV": [60, 0, -61], "mean_distance_from_Ta_to_its_7_nearest_O_Å": [2.117, 2.119, 2.122], "mean_distance_from_Y_to_its_7_nearest_O_Å": [2.263, 2.265, 2.268]}, "(+1/0)_above_the_valence_band_eV": [0.375, 0.366, 0.365], "(0/-1)_between_different_centres_above_the_valence_band_eV": [4.837, 4.79, 4.744]}}, "run_times": ["HSE06 relaxation and search for lower states of the perfect supercell, in the DFT code (144 atoms): 37 s on one H200.", "HSE06 relaxation and search for lower states, in the DFT code, 3 runs (144 atoms): 39 to 48 s each on one H100.", "HSE06 relaxations and searches for lower states under strain of the perfect supercell, in the DFT code, 2 runs (144 atoms): 54 to 107 s each on one H100.", "HSE06 relaxations and searches for lower states under strain of the perfect supercell, in the DFT code (144 atoms): 51 s on one H200.", "HSE06 relaxations and searches for lower states under strain, in the DFT code, 3 runs (144 atoms): 262 to 325 s each on one H100.", "DD-r²SCAN relaxation and search for lower states of the perfect supercell, in the DFT code (144 atoms): 49 s on one H200.", "DD-r²SCAN relaxation and search for lower states, in the DFT code, 3 runs (144 atoms): 48 to 72 s each on one H100.", "r²SCAN relaxation and search for lower states of the perfect supercell, in the DFT code (144 atoms): 147 s on 8 vCPUs (AMD EPYC).", "r²SCAN relaxation and search for lower states, in the DFT code, 3 runs (144 atoms): 372 to 465 s each on 8 vCPUs (AMD EPYC 9755).", "HSEsol relaxation and search for lower states of the perfect supercell, in the DFT code (144 atoms): 46 s on one H200.", "HSEsol relaxation and search for lower states, in the DFT code, 3 runs (144 atoms): 49 to 70 s each on one H100."]}